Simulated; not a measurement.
{"material": "P4/nmm BaZrN₂(001) on P6₃/mmc BN(0001)", "family": "junctions of semiconductors and insulators", "design": {"substrate": "BN", "film": "BaZrN2", "fit": 1}, "method": "One abrupt interface between two stoichiometric slabs in vacuum, at 0 K, with the film strained to the substrate. Indices are on the axes of each space group's standard setting. Each crystal was relaxed beforehand in r²SCAN+rVV10 in VASP. The learned potential PET-MAD ranked its faces and endings, and with D3 chose the arrangement, and but for magnetic metals and some other magnets set the film's thinning and inner displacements and each slab's far face, which DFT holds as they are. r²SCAN+rVV10 in our DFT code (PAW, 480 eV, dipole correction) relaxed up to 6 Å on each side of the interface, and the same atoms of each slab alone, for up to three pairs of endings. The values are those of the pair with the highest work of separation less the cost of its two cuts, which is the potential's less what the bare slabs gain in DFT. Band edges are those of the unstrained bulk crystals in HSE06, plus any spin–orbit shift from r²SCAN in VASP, lined up by the atoms' potentials in each slab's middle, and followed to the interface along any field there.", "check_against_measurements": {"summary": "The valence offsets were compared with published measurements on 103 pairs, whatever face was measured, and the conduction offsets on 40, many of them derived from measured gaps. They were 0.91 and 0.93 eV off (root mean square). Half of the valence offsets were within 0.38 eV, but 19 missed by over 1 eV, and the worst by 3.9 eV. Sorted afterwards, those with a face that is said to be made neutral by a partly filled plane, or with a warning of a field, did no better than predicting no change, and those with a gap of over 6 eV were about 1.2 eV off. The work and the dipole are unchecked. About a fifth of the library was added after this comparison: most of its magnets, ordered alloys and semimetals, every crystal of over 24 atoms, and those with Pr, Nd or a noble gas.", "properties": {"valence offset": {"bar": "missed, with a mean error in a change of 0.92 eV, against a bar of 0.35 and 1.76 for predicting no change", "least_change_taken_as_resolved": "0.95 eV"}, "conduction offset": {"bar": "missed, with a mean error in a change of 0.70 eV, against a bar of 0.35 and 1.42 for predicting no change", "least_change_taken_as_resolved": "0.95 eV"}}}, "warnings": ["Nothing tests how far the two crystals would react in time, or whether this interface could be grown. Other faces, endings or oxygen contents can give very different values."], "substrate": {"formula": "BN", "space_group": "P6_3/mmc", "lattice_lengths_A": [2.502, 2.502, 6.471], "face": "(0001)", "cells_in_the_ending": 1, "outer_planes_before_relaxing": "BN, BN at 3.2 Å", "on_the_relaxed_bare_face": "each element's outermost atom lies at a depth of 0.0 Å for B and 0.0 Å for N", "hse06_gap_eV": 5.52, "r2scan_rvv10_gap_without_spin_orbit_coupling_eV": 4.72, "spin_orbit_coupling_included": false, "bare_ionisation_energy_eV": 6.58, "bare_electron_affinity_eV": 1.06}, "film": {"formula": "BaZrN2", "space_group": "P4/nmm", "lattice_lengths_A": [4.163, 4.163, 8.362], "face": "(001)", "cells_in_the_ending": 1, "outer_planes_before_relaxing": "BaN, Zr at 2.2 Å, N₂ at 2.9 Å", "on_the_relaxed_bare_face": "each element's outermost atom lies at a depth of 0.0 Å for Ba, 0.2 Å for N and 2.2 Å for Zr", "note": "The lattice lengths are the unstrained crystal's, and the bare levels the strained film's.", "hse06_gap_eV": 1.98, "r2scan_rvv10_gap_without_spin_orbit_coupling_eV": 1.43, "spin_orbit_coupling_included": true, "bare_ionisation_energy_eV": 2.98, "bare_electron_affinity_eV": 0.99}, "fit": "3 cells of BaZrN₂(001) on 10 of BN(0001), with [100] along [1-100], in 54.2 Å² and 192 atoms; the film is strained by +4.1% and +0.2% in the plane and −1.8% along its normal", "values": {"valence_offset_eV": 3.73, "conduction_offset_eV": 0.19, "work_of_separation_J_per_m2": 0.39, "shortest_distance_across_A": 3.29, "interface_dipole_eV": 0.12, "alignment": "staggered (type II), with the lower conduction edge in BN and the higher valence edge in BaZrN₂"}, "standard_errors": {}, "definitions": {"valence_offset_eV": "The film's valence edge less the substrate's.", "conduction_offset_eV": "The film's conduction edge less the substrate's.", "work_of_separation_J_per_m2": "The energy to part the interface into two relaxed slabs, with the film still strained.", "shortest_distance_across_A": "The shortest distance between an atom of the substrate and one of the film.", "interface_dipole_eV": "How far joining raises the film's levels against the substrate's, from where a common vacuum level puts them."}, "search": ["the learned potential PET-MAD, with D3's dispersion, relaxed 32 placings, and has a work of separation of 0.55 J/m² for this one", "BN ends, before relaxing and in one cell of its face, in BN, BN at 3.2 Å", "BaZrN₂ ends, before relaxing and in one cell of its face, in BaN, Zr at 2.2 Å, N₂ at 2.9 Å"], "other_endings": [], "bonding": "shortest distance across 3.29 Å (Ba–B, the film's atom first); contacts within 1.17 times their covalent radii and 0.7 Å of both atoms' shortest: Ba–B 7.4 per nm² at 3.29–3.49 Å", "structure": {"cell_A": [[0.0, 4.334, 0.0], [-12.511, 0.0, 0.0], [0.0, 0.0, 56.0]], "symbols": "B N B N B N B N B N B N B N B N B N B N B N B N B N B N B N B N B N B N B N B N B N B N B N B N B N B N B N B N B N B N B N B N B N B N B N B N B N B N B N B N B N B N B N B N B N B N B N B N B N B N B N B N B N B N B N B N B N B N B N B N Ba N Zr N N Zr N Ba Ba N Zr N N Zr N Ba Ba N Zr N N Zr N Ba Ba N Zr N N Zr N Ba Ba N Zr N N Zr N Ba Ba N Zr N N Zr N Ba Ba N Zr N N Zr N Ba Ba N Zr N N Zr N Ba Ba N Zr N N Zr N Ba", "substrate_atoms": 120, "positions_from_the_learned_potential_A": [[-9.99, 1.44, 6.97], [-8.74, 0.72, 6.97], [-8.77, 0.71, 10.29], [-10.02, 1.44, 10.29], [-10.01, 1.44, 13.66], [-8.76, 0.72, 13.66], [-8.76, 0.72, 16.9], [-10.01, 1.44, 16.9], [-9.99, 1.45, 20.24], [-8.74, 0.72, 20.25], [-8.74, 0.71, 23.54], [-9.99, 1.44, 23.56], [-11.24, 3.61, 6.97], [-9.99, 2.89, 6.97], [-10.02, 2.88, 10.29], [-11.27, 3.6, 10.29], [-11.26, 3.61, 13.66], [-10.01, 2.89, 13.66], [-10.01, 2.89, 16.9], [-11.26, 3.61, 16.9], [-11.24, 3.61, 20.25], [-9.99, 2.89, 20.25], [-9.99, 2.88, 23.55], [-11.24, 3.61, 23.58], [-7.49, 1.44, 6.97], [-6.24, 0.72, 6.97], [-6.27, 0.71, 10.29], [-7.52, 1.44, 10.29], [-7.51, 1.44, 13.66], [-6.26, 0.72, 13.66], [-6.26, 0.72, 16.9], [-7.51, 1.44, 16.9], [-7.49, 1.45, 20.25], [-6.24, 0.72, 20.26], [-6.24, 0.72, 23.52], [-7.49, 1.44, 23.56], [-8.74, 3.61, 6.97], [-7.49, 2.89, 6.97], [-7.52, 2.88, 10.29], [-8.77, 3.6, 10.29], [-8.76, 3.61, 13.66], [-7.51, 2.89, 13.66], [-7.51, 2.89, 16.9], [-8.76, 3.61, 16.9], [-8.74, 3.61, 20.24], [-7.49, 2.89, 20.25], [-7.49, 2.88, 23.56], [-8.74, 3.61, 23.54], [-4.99, 1.44, 6.97], [-3.74, 0.72, 6.97], [-3.76, 0.71, 10.29], [-5.01, 1.44, 10.29], [-5.0, 1.44, 13.66], [-3.75, 0.72, 13.66], [-3.75, 0.72, 16.9], [-5.0, 1.44, 16.9], [-4.99, 1.45, 20.25], [-3.74, 0.72, 20.26], [-3.74, 0.71, 23.54], [-4.99, 1.44, 23.53], [-6.24, 3.61, 6.97], [-4.99, 2.89, 6.97], [-5.01, 2.88, 10.29], [-6.27, 3.6, 10.29], [-6.26, 3.61, 13.66], [-5.0, 2.89, 13.66], [-5.0, 2.89, 16.9], [-6.26, 3.61, 16.9], [-6.24, 3.61, 20.25], [-4.99, 2.89, 20.26], [-4.99, 2.88, 23.56], [-6.24, 3.61, 23.59], [-2.49, 1.44, 6.97], [-1.23, 0.72, 6.97], [-1.26, 0.71, 10.29], [-2.51, 1.44, 10.29], [-2.5, 1.44, 13.66], [-1.25, 0.72, 13.66], [-1.25, 0.72, 16.9], [-2.5, 1.44, 16.9], [-2.49, 1.45, 20.25], [-1.23, 0.72, 20.26], [-1.23, 0.71, 23.53], [-2.49, 1.43, 23.58], [-3.74, 3.61, 6.97], [-2.49, 2.89, 6.97], [-2.51, 2.88, 10.29], [-3.76, 3.6, 10.29], [-3.75, 3.61, 13.66], [-2.5, 2.89, 13.66], [-2.5, 2.89, 16.9], [-3.75, 3.61, 16.9], [-3.74, 3.61, 20.25], [-2.49, 2.89, 20.26], [-2.49, 2.88, 23.55], [-3.74, 3.6, 23.57], [-12.49, 1.44, 6.97], [-11.24, 0.72, 6.97], [-11.27, 0.71, 10.29], [-0.01, 1.44, 10.29], [0.0, 1.44, 13.66], [-11.26, 0.72, 13.66], [-11.26, 0.72, 16.9], [0.0, 1.44, 16.9], [-12.49, 1.45, 20.25], [-11.24, 0.72, 20.26], [-11.25, 0.72, 23.51], [-12.49, 1.44, 23.53], [-1.23, 3.61, 6.97], [-12.49, 2.89, 6.97], [-0.01, 2.88, 10.29], [-1.26, 3.6, 10.29], [-1.25, 3.61, 13.66], [0.0, 2.89, 13.66], [0.0, 2.89, 16.9], [-1.25, 3.61, 16.9], [-1.23, 3.61, 20.25], [-12.49, 2.89, 20.26], [-12.5, 2.88, 23.56], [-1.24, 3.6, 23.56], [-8.73, 2.57, 49.03], [-10.82, 0.4, 48.75], [-10.83, 0.4, 46.79], [-10.83, 2.57, 46.17], [-8.74, 0.4, 46.01], [-8.74, 2.57, 45.4], [-8.74, 2.57, 43.42], [-10.83, 0.4, 43.27], [-8.74, 2.57, 40.73], [-10.83, 0.4, 40.58], [-10.83, 0.4, 38.6], [-10.83, 2.57, 37.96], [-8.74, 0.4, 37.83], [-8.74, 2.57, 37.19], [-8.74, 2.57, 35.21], [-10.83, 0.4, 35.06], [-8.74, 2.57, 32.52], [-10.83, 0.4, 32.37], [-10.82, 0.4, 30.39], [-10.82, 2.56, 29.79], [-8.74, 0.4, 29.65], [-8.74, 2.57, 29.0], [-8.74, 2.52, 27.06], [-10.83, 0.51, 26.73], [-4.56, 2.57, 49.03], [-6.65, 0.4, 48.75], [-6.66, 0.4, 46.79], [-6.66, 2.57, 46.17], [-4.57, 0.4, 46.01], [-4.57, 2.57, 45.4], [-4.57, 2.57, 43.42], [-6.66, 0.4, 43.27], [-4.57, 2.57, 40.73], [-6.66, 0.4, 40.58], [-6.66, 0.4, 38.6], [-6.66, 2.57, 37.96], [-4.57, 0.4, 37.83], [-4.57, 2.57, 37.19], [-4.57, 2.57, 35.21], [-6.66, 0.4, 35.06], [-4.57, 2.57, 32.52], [-6.66, 0.4, 32.37], [-6.66, 0.4, 30.39], [-6.66, 2.56, 29.79], [-4.57, 0.4, 29.65], [-4.57, 2.57, 29.01], [-4.56, 2.54, 27.07], [-6.65, 0.5, 26.73], [-0.39, 2.57, 49.03], [-2.48, 0.4, 48.75], [-2.48, 0.4, 46.79], [-2.49, 2.57, 46.17], [-0.4, 0.4, 46.01], [-0.4, 2.57, 45.4], [-0.4, 2.57, 43.42], [-2.49, 0.4, 43.27], [-0.4, 2.57, 40.73], [-2.48, 0.4, 40.58], [-2.49, 0.4, 38.6], [-2.49, 2.57, 37.96], [-0.4, 0.4, 37.83], [-0.4, 2.57, 37.19], [-0.4, 2.57, 35.21], [-2.49, 0.4, 35.06], [-0.4, 2.57, 32.52], [-2.48, 0.4, 32.37], [-2.48, 0.4, 30.39], [-2.48, 2.57, 29.8], [-0.4, 0.4, 29.65], [-0.4, 2.57, 29.01], [-0.41, 2.54, 27.07], [-2.49, 0.34, 26.75]], "relaxed_positions_A": [[-9.99, 1.44, 6.97], [-8.74, 0.72, 6.97], [-8.77, 0.71, 10.29], [-10.02, 1.44, 10.29], [-10.01, 1.44, 13.66], [-8.76, 0.72, 13.66], [-8.76, 0.72, 16.9], [-10.01, 1.44, 16.9], [-10.0, 1.45, 20.22], [-8.74, 0.72, 20.22], [-8.74, 0.72, 23.53], [-9.99, 1.44, 23.53], [-11.24, 3.61, 6.97], [-9.99, 2.89, 6.97], [-10.02, 2.88, 10.29], [-11.27, 3.6, 10.29], [-11.26, 3.61, 13.66], [-10.01, 2.89, 13.66], [-10.01, 2.89, 16.9], [-11.26, 3.61, 16.9], [-11.25, 3.61, 20.22], [-10.0, 2.89, 20.22], [-9.99, 2.89, 23.56], [-11.24, 3.61, 23.57], [-7.49, 1.44, 6.97], [-6.24, 0.72, 6.97], [-6.27, 0.71, 10.29], [-7.52, 1.44, 10.29], [-7.51, 1.44, 13.66], [-6.26, 0.72, 13.66], [-6.26, 0.72, 16.9], [-7.51, 1.44, 16.9], [-7.49, 1.45, 20.22], [-6.24, 0.72, 20.22], [-6.24, 0.72, 23.51], [-7.49, 1.44, 23.54], [-8.74, 3.61, 6.97], [-7.49, 2.89, 6.97], [-7.52, 2.88, 10.29], [-8.77, 3.6, 10.29], [-8.76, 3.61, 13.66], [-7.51, 2.89, 13.66], [-7.51, 2.89, 16.9], [-8.76, 3.61, 16.9], [-8.74, 3.61, 20.22], [-7.49, 2.89, 20.22], [-7.49, 2.89, 23.56], [-8.74, 3.61, 23.51], [-4.99, 1.44, 6.97], [-3.74, 0.72, 6.97], [-3.76, 0.71, 10.29], [-5.01, 1.44, 10.29], [-5.0, 1.44, 13.66], [-3.75, 0.72, 13.66], [-3.75, 0.72, 16.9], [-5.0, 1.44, 16.9], [-4.99, 1.45, 20.22], [-3.74, 0.72, 20.22], [-3.74, 0.72, 23.53], [-4.99, 1.44, 23.51], [-6.24, 3.61, 6.97], [-4.99, 2.89, 6.97], [-5.01, 2.88, 10.29], [-6.27, 3.6, 10.29], [-6.26, 3.61, 13.66], [-5.0, 2.89, 13.66], [-5.0, 2.89, 16.9], [-6.26, 3.61, 16.9], [-6.24, 3.61, 20.22], [-4.99, 2.89, 20.22], [-4.99, 2.89, 23.59], [-6.24, 3.61, 23.57], [-2.49, 1.44, 6.97], [-1.23, 0.72, 6.97], [-1.26, 0.71, 10.29], [-2.51, 1.44, 10.29], [-2.5, 1.44, 13.66], [-1.25, 0.72, 13.66], [-1.25, 0.72, 16.9], [-2.5, 1.44, 16.9], [-2.49, 1.45, 20.22], [-1.24, 0.72, 20.22], [-1.23, 0.72, 23.53], [-2.49, 1.44, 23.55], [-3.74, 3.61, 6.97], [-2.49, 2.89, 6.97], [-2.51, 2.88, 10.29], [-3.76, 3.6, 10.29], [-3.75, 3.61, 13.66], [-2.5, 2.89, 13.66], [-2.5, 2.89, 16.9], [-3.75, 3.61, 16.9], [-3.74, 3.61, 20.22], [-2.49, 2.89, 20.22], [-2.49, 2.89, 23.55], [-3.73, 3.61, 23.55], [-12.49, 1.44, 6.97], [-11.24, 0.72, 6.97], [-11.27, 0.71, 10.29], [-0.01, 1.44, 10.29], [0.0, 1.44, 13.66], [-11.26, 0.72, 13.66], [-11.26, 0.72, 16.9], [0.0, 1.44, 16.9], [-12.5, 1.45, 20.22], [-11.25, 0.72, 20.22], [-11.25, 0.72, 23.5], [-12.49, 1.44, 23.51], [-1.23, 3.61, 6.97], [-12.49, 2.89, 6.97], [-0.01, 2.88, 10.29], [-1.26, 3.6, 10.29], [-1.25, 3.61, 13.66], [0.0, 2.89, 13.66], [0.0, 2.89, 16.9], [-1.25, 3.61, 16.9], [-1.24, 3.61, 20.22], [-12.5, 2.89, 20.22], [-12.5, 2.89, 23.59], [-1.24, 3.61, 23.55], [-8.73, 2.56, 48.96], [-10.82, 0.39, 48.68], [-10.83, 0.39, 46.72], [-10.83, 2.56, 46.1], [-8.74, 0.39, 45.94], [-8.74, 2.56, 45.33], [-8.74, 2.56, 43.35], [-10.83, 0.39, 43.2], [-8.74, 2.56, 40.66], [-10.83, 0.39, 40.51], [-10.83, 0.39, 38.53], [-10.83, 2.56, 37.89], [-8.74, 0.39, 37.76], [-8.74, 2.56, 37.12], [-8.74, 2.56, 35.14], [-10.83, 0.39, 34.99], [-8.74, 2.56, 32.45], [-10.83, 0.39, 32.3], [-10.83, 0.39, 30.33], [-10.83, 2.55, 29.69], [-8.74, 0.39, 29.55], [-8.74, 2.57, 28.92], [-8.74, 2.5, 26.96], [-10.83, 0.51, 26.76], [-4.56, 2.56, 48.96], [-6.65, 0.39, 48.68], [-6.66, 0.39, 46.72], [-6.66, 2.56, 46.1], [-4.57, 0.39, 45.94], [-4.57, 2.56, 45.33], [-4.57, 2.56, 43.35], [-6.66, 0.39, 43.2], [-4.57, 2.56, 40.66], [-6.66, 0.39, 40.51], [-6.66, 0.39, 38.53], [-6.66, 2.56, 37.89], [-4.57, 0.39, 37.76], [-4.57, 2.56, 37.12], [-4.57, 2.56, 35.14], [-6.66, 0.39, 34.99], [-4.57, 2.56, 32.45], [-6.66, 0.39, 32.3], [-6.66, 0.39, 30.33], [-6.66, 2.55, 29.69], [-4.57, 0.39, 29.55], [-4.57, 2.56, 28.92], [-4.57, 2.55, 26.96], [-6.65, 0.51, 26.76], [-0.39, 2.56, 48.96], [-2.48, 0.39, 48.68], [-2.48, 0.39, 46.72], [-2.49, 2.56, 46.1], [-0.4, 0.39, 45.94], [-0.4, 2.56, 45.33], [-0.4, 2.56, 43.35], [-2.49, 0.39, 43.2], [-0.4, 2.56, 40.66], [-2.49, 0.39, 40.51], [-2.49, 0.39, 38.53], [-2.49, 2.56, 37.89], [-0.4, 0.39, 37.76], [-0.4, 2.56, 37.12], [-0.4, 2.56, 35.14], [-2.49, 0.39, 34.99], [-0.4, 2.56, 32.45], [-2.49, 0.39, 32.3], [-2.49, 0.4, 30.33], [-2.49, 2.57, 29.7], [-0.4, 0.39, 29.55], [-0.4, 2.56, 28.92], [-0.4, 2.55, 26.96], [-2.49, 0.29, 26.76]], "largest_force_eV_per_A": 0.023}, "run_times": ["structure search with the learned potential PET-MAD and D3 (192 atoms): 769 s on 16 vCPUs (AMD EPYC).", "r²SCAN+rVV10 potentials and edges of a bulk crystal in our DFT code, 2 runs (4 to 8 atoms): 3 to 4 s each on 16 vCPUs (AMD EPYC).", "HSE06 band edges of a bulk crystal in our DFT code, 2 runs (4 to 8 atoms): 4 to 23 s each on 16 vCPUs (AMD EPYC).", "r²SCAN+rVV10 relaxation of a slab in our DFT code, 3 runs (72 to 192 atoms): 57 to 985 s each on 16 vCPUs (AMD EPYC, Intel Xeon).", "r²SCAN+rVV10 single point of a slab in our DFT code, 3 runs (72 to 192 atoms): 32 to 135 s each on 16 vCPUs (AMD EPYC)."]}